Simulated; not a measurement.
{"formula": "Lu3TaO7", "space_group": "P-1", "property": "effective masses", "method": {"name": "r²SCAN without spin–orbit coupling or phonons, as the bare bands' conductivity masses, averaged over each edge's carriers at 300 K", "program": "The DFT code and BoltzTraP2 26.3.1", "known_error": "In our tests against HSE06 with spin–orbit coupling, r²SCAN's mean masses were 8% off for the electrons of 12 semiconductors and 13% off for the holes of nine, which were mostly too light."}, "notes": ["A carrier's mass is the harmonic mean over directions.", "The distance to the next band is the least at one k-point, among the states within 0.1 eV of the edge.", "Spin–orbit coupling on its heavy atoms can change the masses markedly.", "r²SCAN puts lutetium's filled 4f level too high, so it may form the valence top here or mix into it, where a real crystal's doesn't.", "Values are capped at 50 mₑ. A heavier mass is only rough, and the interpolation's noise can make it far too light.", "Coordinates of k are in the reciprocal axes of the conventional cell.", "The remaining notes are on the crystal's structure and ground state.", "In a wide-gap oxide of Ti, V, Nb, Ta, Mo or W, the gap in r²SCAN is typically 0 to 15% below the measured edge of absorption, by our tests.", "With spin–orbit coupling a gap in r²SCAN is usually too narrow, so it needn't be nearer the real one than the gap without."], "caution": "Some of these results are doubtful; see the notes after them.", "values": {"electron_mass_mₑ": 2.3, "electron_masses_by_direction_mₑ": {"at 8° from [011]": 1.1, "at 17° from [01−1]": 2.5, "at 2° from the normal to the bc plane": "over 50"}, "electron_density_of_states_mass_mₑ": 3.9, "effective_density_of_conduction_states_at_300_K_per_cm3": 1.9e+20, "conduction_bottom_at": "zone-boundary point k = (0.5, 0, 0)", "distance_to_the_next_conduction_band_eV": 0.12, "hole_mass_mₑ": 2.6, "hole_masses_by_direction_mₑ": {"at 19° from b": 1.2, "at 5° from c": 4.4, "at 15° from the normal to the bc plane": 9.3}, "hole_density_of_states_mass_mₑ": 3.2, "effective_density_of_valence_states_at_300_K_per_cm3": 1.4e+20, "valence_top_at": "Γ", "distance_to_the_next_valence_band_eV": 0.06}, "structure": {"cell": {"a": 6.235, "b": 6.353, "c": 7.437, "alpha": 73.27, "beta": 89.65, "gamma": 82.18}, "sites": [["Lu", "2i", 0.2647, 0.4613, 0.3851], ["Lu", "2i", 0.2681, 0.4525, 0.8939], ["Lu", "2i", 0.4549, 0.9926, 0.7492], ["Ta", "1a", 0, 0, 0], ["Ta", "1b", 0, 0, 0.5], ["O", "2i", 0.0734, 0.6635, 0.1096], ["O", "2i", 0.0797, 0.6753, 0.5471], ["O", "2i", 0.095, 0.9513, 0.7629], ["O", "2i", 0.2939, 0.0684, 0.0204], ["O", "2i", 0.2944, 0.0735, 0.4465], ["O", "2i", 0.4448, 0.3457, 0.6659], ["O", "2i", 0.463, 0.3605, 0.1593]], "relaxed_in": "r²SCAN", "starting_structure": "a guess, made by putting other elements into another crystal's structure, and relaxing or resizing it with learned potentials"}, "ground_state": {"method": "r²SCAN", "program": "dft", "energy_above_hull_meV_per_atom": 8, "magnetic_order": "none"}, "notes_on_the_results": {"notes": ["Electrons, whose edge lies at the zone-boundary point k = (0.5, 0, 0): 1.13 mₑ at 8° from [011], 2.55 at 17° from [01−1] and 71 at 2° from the normal to the bc plane, with a harmonic mean of 2.33. Their density-of-states mass, with all bands and valleys, is 3.92 mₑ. At the edge's own wavevector, the next band lies 0.28 eV higher. Among the states within 0.1 eV of the edge, that vertical distance falls to about 0.12 eV.", "With spin–orbit coupling the conduction bottom is at Γ, so the electrons' masses may differ from these."]}, "run_times": {"this_property": ["r²SCAN single point with band energies, 5 runs (22 atoms, 36 k-points): from 14 s (bands at 101 k-points) to 34 s (bands at 320 k-points) on 16 vCPUs (AMD EPYC), summing to 2.2 min.", "BoltzTraP2, band interpolation and Boltzmann transport (22 atoms, 7 bands, 629 irreducible k-points): 8 s on 4 vCPUs (Intel Xeon).", "Together these used 36 vCPU-minutes."]}}